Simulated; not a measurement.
{"series": "Re clusters on Ir(111)", "what_changes": "the number of atoms", "about": "These values are gathered from the members' own records, and the series may have further members that aren't given here. A pair of members is compared in the methods that have both. The methods disagree on it if two put it in opposite orders, each by more than any stated margin, and it's otherwise too close to tell if one is within that margin. Signs are counted likewise. A percentage is null where the mean size is within the margin. Agreement between methods doesn't show that they're right.", "quantities": [{"quantity": "binding of the last atom, against a lone adatom, in eV", "methods_and_checks": ["Slab DFT in our DFT code, on the lowest flat and heaped clusters that a search with learned potentials and DFT found. Each semilocal method relaxed those, and any hybrid's or VASP's values are single points. A positive binding is a gain. One that breaks or much stretches a bond of the slab counts as reacted, and is used only where no other was found, or where most clusters react. A cluster is heaped if an atom sits on top of others, or stands over 1.2 Å above one and clearly further from the slab, so an upright one counts. Any other is called flat, and can be tilted, puckered or even three-dimensional. Either may be a saddle. This method missed our own marks against measurements. In r²SCAN+rVV10, dimers' binding on metals had a median error of 47% (0.09 eV; always guessing the measured median gives 34%), too strong in 6 of 14, with the right sign in 10 of 11 changes over 0.1 eV. Lone atoms' binding, nearly all on metals, had a median error of 26% (0.53 eV; always guessing the measured median gives 15%), too strong in 21 of 26, with the right sign in 48 of 62 changes over 0.1 eV. Whether the flat cluster of six is the lower gave the observed wetting in 50 of 59 pairs, and wrongly said 'wets' in 9 and 'does not wet' in 0, while guessing that metals alone are wetted gets 50. No nitride, silica or passivated face was among these. The search can miss a form's lowest cluster, and the slab, its mesh or a sheet's cell can be too small. A search of twice the effort from another seed, on 25 random pairs whose surface mostly stays intact, ended over 0.1 eV lower for 8 of 129 structures and as much higher for 1 (by at most 1.2 eV, or 11% of that one's binding against free atoms). It found 6 forms that the first hadn't, and missed 3. With a denser mesh (and a metal one layer thicker) or a wider sheet, the binding per atom of 12 clusters of four against free atoms moved by at most 0.09 eV (2%). Heaped less flat moved by at most 0.11 eV (10% of its mean size), but for one case whose new search missed the lowest heap, by 2.0 eV."], "members": [{"member": "2 atoms", "r²SCAN+rVV10": 0.69, "RPBE": 0.59, "PBEsol": 0.73}, {"member": "3 atoms", "r²SCAN+rVV10": 1.65, "RPBE": 1.42, "PBEsol": 1.67}, {"member": "4 atoms", "r²SCAN+rVV10": 1.14, "RPBE": 0.96, "PBEsol": 1.15}, {"member": "5 atoms", "r²SCAN+rVV10": 1.58, "RPBE": 1.37, "PBEsol": 1.65}, {"member": "6 atoms", "r²SCAN+rVV10": 1.56, "RPBE": 1.38, "PBEsol": 1.58}], "agreement": {"margin": 0.05, "all methods": {"on_each_member's_sign": {"agree": 5, "disagree": 0}, "on_each_pair's_order": {"agree": 7, "disagree": 0, "too_close_to_tell": 3}}, "RPBE against r²SCAN+rVV10": {"on_each_member's_sign": {"agree": 5, "disagree": 0}, "on_each_pair's_order": {"agree": 7, "disagree": 0, "too_close_to_tell": 3}, "mean_difference": -0.18, "mean_absolute_difference_as_percent_of_the_mean_size": 13.6, "mean_absolute_difference_in_changes_between_members_as_percent_of_their_mean_size": 12.3}, "PBEsol against r²SCAN+rVV10": {"on_each_member's_sign": {"agree": 5, "disagree": 0}, "on_each_pair's_order": {"agree": 8, "disagree": 0, "too_close_to_tell": 2}, "mean_difference": 0.032, "mean_absolute_difference_as_percent_of_the_mean_size": 2.4, "mean_absolute_difference_in_changes_between_members_as_percent_of_their_mean_size": 5.9}}}, {"quantity": "energy per atom over the bulk metal, in eV", "methods_and_checks": ["Slab DFT in our DFT code, on the lowest flat and heaped clusters that a search with learned potentials and DFT found. Each semilocal method relaxed those, and any hybrid's or VASP's values are single points. A positive binding is a gain. One that breaks or much stretches a bond of the slab counts as reacted, and is used only where no other was found, or where most clusters react. A cluster is heaped if an atom sits on top of others, or stands over 1.2 Å above one and clearly further from the slab, so an upright one counts. Any other is called flat, and can be tilted, puckered or even three-dimensional. Either may be a saddle. This method missed our own marks against measurements. In r²SCAN+rVV10, dimers' binding on metals had a median error of 47% (0.09 eV; always guessing the measured median gives 34%), too strong in 6 of 14, with the right sign in 10 of 11 changes over 0.1 eV. Lone atoms' binding, nearly all on metals, had a median error of 26% (0.53 eV; always guessing the measured median gives 15%), too strong in 21 of 26, with the right sign in 48 of 62 changes over 0.1 eV. Whether the flat cluster of six is the lower gave the observed wetting in 50 of 59 pairs, and wrongly said 'wets' in 9 and 'does not wet' in 0, while guessing that metals alone are wetted gets 50. No nitride, silica or passivated face was among these. The search can miss a form's lowest cluster, and the slab, its mesh or a sheet's cell can be too small. A search of twice the effort from another seed, on 25 random pairs whose surface mostly stays intact, ended over 0.1 eV lower for 8 of 129 structures and as much higher for 1 (by at most 1.2 eV, or 11% of that one's binding against free atoms). It found 6 forms that the first hadn't, and missed 3. With a denser mesh (and a metal one layer thicker) or a wider sheet, the binding per atom of 12 clusters of four against free atoms moved by at most 0.09 eV (2%). Heaped less flat moved by at most 0.11 eV (10% of its mean size), but for one case whose new search missed the lowest heap, by 2.0 eV."], "members": [{"member": "2 atoms", "r²SCAN+rVV10": 2.07, "RPBE": 1.87, "PBEsol": 2.11}, {"member": "3 atoms", "r²SCAN+rVV10": 1.63, "RPBE": 1.49, "PBEsol": 1.67}, {"member": "4 atoms", "r²SCAN+rVV10": 1.54, "RPBE": 1.42, "PBEsol": 1.59}, {"member": "5 atoms", "r²SCAN+rVV10": 1.4, "RPBE": 1.29, "PBEsol": 1.43}, {"member": "6 atoms", "r²SCAN+rVV10": 1.31, "RPBE": 1.21, "PBEsol": 1.34}], "agreement": {"margin": 0.04, "all methods": {"on_each_member's_sign": {"agree": 5, "disagree": 0}, "on_each_pair's_order": {"agree": 10, "disagree": 0}}, "RPBE against r²SCAN+rVV10": {"on_each_member's_sign": {"agree": 5, "disagree": 0}, "on_each_pair's_order": {"agree": 10, "disagree": 0}, "mean_difference": -0.134, "mean_absolute_difference_as_percent_of_the_mean_size": 8.4, "mean_absolute_difference_in_changes_between_members_as_percent_of_their_mean_size": 13.1}, "PBEsol against r²SCAN+rVV10": {"on_each_member's_sign": {"agree": 5, "disagree": 0}, "on_each_pair's_order": {"agree": 10, "disagree": 0}, "mean_difference": 0.038, "mean_absolute_difference_as_percent_of_the_mean_size": 2.4, "mean_absolute_difference_in_changes_between_members_as_percent_of_their_mean_size": 2.9}}}, {"quantity": "heaped less flat, for the whole cluster (positive if flat is lower), in eV", "methods_and_checks": ["Slab DFT in our DFT code, on the lowest flat and heaped clusters that a search with learned potentials and DFT found. Each semilocal method relaxed those, and any hybrid's or VASP's values are single points. A positive binding is a gain. One that breaks or much stretches a bond of the slab counts as reacted, and is used only where no other was found, or where most clusters react. A cluster is heaped if an atom sits on top of others, or stands over 1.2 Å above one and clearly further from the slab, so an upright one counts. Any other is called flat, and can be tilted, puckered or even three-dimensional. Either may be a saddle. This method missed our own marks against measurements. In r²SCAN+rVV10, dimers' binding on metals had a median error of 47% (0.09 eV; always guessing the measured median gives 34%), too strong in 6 of 14, with the right sign in 10 of 11 changes over 0.1 eV. Lone atoms' binding, nearly all on metals, had a median error of 26% (0.53 eV; always guessing the measured median gives 15%), too strong in 21 of 26, with the right sign in 48 of 62 changes over 0.1 eV. Whether the flat cluster of six is the lower gave the observed wetting in 50 of 59 pairs, and wrongly said 'wets' in 9 and 'does not wet' in 0, while guessing that metals alone are wetted gets 50. No nitride, silica or passivated face was among these. The search can miss a form's lowest cluster, and the slab, its mesh or a sheet's cell can be too small. A search of twice the effort from another seed, on 25 random pairs whose surface mostly stays intact, ended over 0.1 eV lower for 8 of 129 structures and as much higher for 1 (by at most 1.2 eV, or 11% of that one's binding against free atoms). It found 6 forms that the first hadn't, and missed 3. With a denser mesh (and a metal one layer thicker) or a wider sheet, the binding per atom of 12 clusters of four against free atoms moved by at most 0.09 eV (2%). Heaped less flat moved by at most 0.11 eV (10% of its mean size), but for one case whose new search missed the lowest heap, by 2.0 eV."], "members": [{"member": "3 atoms", "r²SCAN+rVV10": 2.3, "RPBE": 1.85, "PBEsol": 2.38}, {"member": "4 atoms", "r²SCAN+rVV10": 1.39, "RPBE": 0.99, "PBEsol": 1.27}, {"member": "5 atoms", "r²SCAN+rVV10": 0.57, "RPBE": 0.28, "PBEsol": 0.52}, {"member": "6 atoms", "r²SCAN+rVV10": 0.86, "RPBE": 0.63, "PBEsol": 0.87}], "agreement": {"margin": 0.05, "all methods": {"on_each_member's_sign": {"agree": 4, "disagree": 0}, "on_each_pair's_order": {"agree": 6, "disagree": 0}}, "RPBE against r²SCAN+rVV10": {"on_each_member's_sign": {"agree": 4, "disagree": 0}, "on_each_pair's_order": {"agree": 6, "disagree": 0}, "mean_difference": -0.342, "mean_absolute_difference_as_percent_of_the_mean_size": 26.8, "mean_absolute_difference_in_changes_between_members_as_percent_of_their_mean_size": 13.5}, "PBEsol against r²SCAN+rVV10": {"on_each_member's_sign": {"agree": 4, "disagree": 0}, "on_each_pair's_order": {"agree": 6, "disagree": 0}, "mean_difference": -0.02, "mean_absolute_difference_as_percent_of_the_mean_size": 5.1, "mean_absolute_difference_in_changes_between_members_as_percent_of_their_mean_size": 11.5}}}]}